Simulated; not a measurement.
{"formula": "CaPtAuAl5", "space_group": "Imm2", "property": "Bader charges", "method": {"name": "r²SCAN, with Bader's analysis of the density", "program": "our DFT code", "known_error": "In our tests on over 100 crystals, our DFT code's and VASP's mean charges of an element differed by 0.01 e in the median, and by about 0.3 e at most, in perchlorates, where our DFT code's match a calculation with all the electrons."}, "notes": ["Sites are numbered by element in the order of the structure's list, and are given only where an element's atoms differ by 0.05 e or more.", "A Bader charge is not an oxidation state: in a salt it's usually smaller, and in an alloy it also counts how the atoms share the space.", "Our own script averages the atoms' charges, and gives any maximum of the density on a bond between two like atoms of a non-metal or metalloid to those atoms.", "Electrons between the atoms, as in an electride, count as an atom's unless the density has a maximum there.", "The values leave out spin–orbit coupling."], "structure": {"cell": {"a": 4.045, "b": 7.48, "c": 9.806}, "sites": [["Ca", "2a", 0, 0, 0], ["Pt", "2b", 0, 0.5, 0.2475], ["Au", "2b", 0, 0.5, 0.7486], ["Al", "2b", 0, 0.5, 1.0016], ["Al", "4d", 0, 0.1934, 0.3533], ["Al", "4d", 0, 0.1828, 0.655]], "relaxed_in": "r²SCAN", "starting_structure": "a guess, made by putting other elements into a known structure and scaling its cell"}, "values": {"mean_charges_e": {"Ca": 1.43, "Pt": -4.31, "Au": -3.59, "Al": 1.29}, "charges_of_unlike_sites_e": {"Al1": 1.33, "Al2": 1.16, "Al3": 1.4}, "mean_basin_volumes_Å3": {"Ca": 14.3, "Pt": 39.3, "Au": 37.3, "Al": 11.5}}, "ground_state": {"method": "r²SCAN", "program": "our DFT code", "energy_above_hull_meV_per_atom": 47, "magnetic_order": "none"}, "run_times": {"this_property": ["Our DFT code, r²SCAN single point with Bader charges (8 atoms, 576 k-points): 31 s on 4 vCPUs (AMD EPYC)."]}}